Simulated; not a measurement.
{"formula": "La3CuO", "space_group": "Pnma", "property": "orbital make-up of the electronic states", "method": {"name": "r²SCAN, with Löwdin's projections of the states", "program": "our DFT code", "known_error": "In our tests on 61 crystals, our DFT code and VASP agreed within 0.05 eV on a centre and 1 point on a share nine times in ten, but another choice of orbitals often changes a share by 10 to 60% of itself, and typically moves a centre by 0.1 eV, or by 0.3 for an early metal's d and 0.7 for a metal's p."}, "notes": ["Our DFT code projects the states on free atoms' orbitals, made orthogonal by Löwdin's method, and our own script averages over energy, so counts and shares are approximate.", "A shell's centre is the mean energy of the middle 80% of its filled states, over all its element's atoms, and its marks are the means around their 10% and 90% points. Its count includes its share of the bonds, so a formally empty shell has one too.", "What a shell has below the lowest energy that is counted, as in the 2s bands of N, O and F, is left out, so its count can be short.", "Energies are from the Fermi level, and states are counted down to −12 eV. A shell may have gaps between its marks, so its centre is a mean and needn't be a level. Weight in a distant band can pull a mark far out, and the centre too.", "Densities of states are of both spins, and are converged to about 5%, except beside narrow peaks and in dips. Those at the Fermi level are averaged over about 0.1 eV, so beside a steep edge they take in its tail.", "The rest of the states lies in shells that aren't named, such as most elements' outer s, or in no orbital, as between the atoms. Most metals' empty p shells aren't projected on, so their neighbours' counts and shares take in part of that weight.", "The d shell of La is wide enough to take in part of the neighbours' states, so its weight in the filled states and at the Fermi level can be too high.", "The f shell of La is empty in the free atom, so its count is mixed in from other states, and its weight in the filled states and at the Fermi level depends much on the projection."], "values": {"filled_shells": {"La 5d": {"electrons_per_atom": 2.1, "centre_eV": -1.61, "lower_mark_eV": -4.8, "upper_mark_eV": -0.2}, "La 4f": {"electrons_per_atom": 0.1, "centre_eV": -2.06, "lower_mark_eV": -5.1, "upper_mark_eV": -0.2}, "Cu 3d": {"electrons_per_atom": 9.6, "centre_eV": -3.25, "lower_mark_eV": -3.4, "upper_mark_eV": -3.1}, "O 2p": {"electrons_per_atom": 4.7, "centre_eV": -5.1, "lower_mark_eV": -5.6, "upper_mark_eV": -4.5}}, "states_at_the_fermi_level_per_eV_per_atom": 0.63, "mean_states_per_eV_per_atom_in_ranges_from_the_fermi_level": {"−1.5 to 0 eV": 0.75, "−0.3 to 0 eV": 0.73, "0 to 0.3 eV": 0.62, "0 to 1.5 eV": 1.08}, "shares_at_the_fermi_level_percent": {"La 5d": 75, "La 4f": 7, "Cu 3d": 3, "O 2p": 1, "the rest": 13}, "states_at_the_fermi_level_per_eV_per_atom_of_its_element": {"La 5d": 0.79, "La 4f": 0.078, "Cu 3d": 0.096, "O 2p": 0.03}}, "structure": {"cell": {"a": 7.235, "b": 10.101, "c": 6.687}, "sites": [["La", "4c", 0.0221, 0.25, 0.1258], ["La", "8d", 0.2025, 0.0562, 0.6948], ["Cu", "4c", 0.419, 0.25, 0.9456], ["O", "4a", 0, 0, 0]], "relaxed_in": "r²SCAN", "starting_structure": "a guess, made by putting other elements into another crystal's structure, and relaxing or resizing it with learned potentials"}, "ground_state": {"method": "r²SCAN", "program": "our DFT code", "energy_above_hull_meV_per_atom": 12, "magnetic_order": "none"}, "notes_on_the_results": {"notes": ["Within 1.5 eV of the Fermi level the density of states, per eV and atom and averaged over about 0.1 eV, is highest (1.49) at +1.30 eV. Within 1.5 eV of the Fermi level it is lowest (0.54) at the lower end of that range."]}, "run_times": {"this_property": ["Our DFT code, r²SCAN single point with density of states (20 atoms, 120 k-points, 630-point k-mesh for the density of states): 83 s on 16 vCPUs (AMD EPYC)."]}}